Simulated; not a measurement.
{"title": "Diffusion of Cl through NbAl₃, as an interstitial", "series": ["Cl in intermetallic compounds, between the sites", "Light impurities in NbAl₃, between the sites"], "method": "Plane-wave PAW DFT in VASP 6.6.1, in a neutral periodic cell of the ideal crystal, of fixed size, with no spin–orbit coupling. The supercells have no spin, though PBEsol tested the guest's main structures for a moment. The learned potentials PET-OMat-S 1.0 and PET-MAD-S 1.6 proposed structures and shaped the optimiser's steps, and give none of the values. r²SCAN relaxed them with quicker settings: a coarse 2×2×2 k-mesh, a smearing of 0.2 eV, a cutoff of 400 eV, and softer PAW datasets, some with fewer semicore shells. Those also gave the guest's force constants, by central differences with the host held still. Its final energies are single points at 500 eV, with the recommended or harder datasets, on a 5×5×4 mesh in the coarse mesh's density (Harris's energy), extrapolated from a smearing of 0.1 eV to none. For those each structure was given any symmetry that it had within 0.1 Å, and stretched to those datasets' lattice, which was relaxed at 800 eV. r²SCAN+rVV10, PBEsol and RPBE gave single points at those structures on the coarse mesh, stretched to each one's own lattice (for r²SCAN+rVV10 only to first order, by the pressure), and take r²SCAN's correction for the mesh and its force constants. Each relaxed its own gases and elements.", "search": "Between them the potentials found 13 forms and tried 135 paths. r²SCAN's runs on those that could matter numbered 19 for single points, 4 for relaxations and 8 for searches for saddles. Each new saddle that converged was followed down to its ends. Twenty random cases were searched again, harder and from another seed but with the same potentials. They gave no path that was over 0.02 eV (1%) lower. The guest may push out a host atom that stays near, but the crystal has no other defect. In a real film, grain boundaries are often much faster than the lattice.", "definitions": "A migration barrier is the highest saddle of the lowest path found on which the guest can travel without end in those directions, over its lowest form. Directions are on the conventional cell's three axes. The diffusivity is a lone interstitial's, from harmonic transition-state theory for each hop found, summed over the crystal's network of them. It counts only the guest's own vibrations, and leaves out the host's, tunnelling, recrossing, expansion, melting and changes of phase. The theory fails where a barrier is under a few kT, and an error of 0.1 eV is 0.75 decades at 400 °C. The activation energy and D₀ are those of the tangent to ln D against 1/kT. The permeability is the interstitials' steady flux times a film's thickness, with 1 bar of each named gas on one side and no guest on the other. It assumes a dilute solution, surfaces in equilibrium with the gases, and that no compound of the guest forms, so under a reactive gas it's only a coefficient, to be scaled down to the guest's real activity. A relaxation volume is the defect's swelling of the crystal at a fixed shape: the rise in the cell's pressure times its volume, over the bulk modulus for an even scaling of the perfect crystal. A free crystal's can differ much where the crystal is anisotropic or its atoms shift under pressure, and a small one even in sign. The strain energy is roughly what the even swelling would release, and hasn't been taken off.", "known_errors": "We found no sound measurement for this sort of guest and host, so these values are unchecked. In tests, a still finer mesh moved barriers by up to 0.04 eV (3%) in eight cases, harder datasets at 600 eV by up to 0.01 eV (1%) in six, and a self-consistent density by as much in five. The fine mesh's own correction can be 0.2 eV (about 10%), so the path that the coarse one chose may not be quite the lowest. The cell's size wasn't tested. Relaxation volumes come from the coarse mesh, and were up to 12% off for five interstitials, and probably about 20% for copper's vacancy, though one doubtful test gave 50%. A hop that seemed to lie well under the highest had only one single point, which can miss its top.", "host": {"name": "NbAl₃", "structure": "TiAl₃ type", "space_group": "I4/mmm (139)", "r²SCAN lattice constants, Å": [3.831, 3.831, 8.57], "r²SCAN bulk modulus, under a uniform stretch with no relaxation, GPa": 137, "supercell": "108 sites, about 12 Å or more from their images", "formation energy, eV per atom": {"r²SCAN": -0.48, "r²SCAN+rVV10": -0.48, "PBEsol": -0.42, "RPBE": -0.42}, "r²SCAN mean Bader charges, e": {"Nb": -0.7, "Al": 0.23}}, "traps": "In r²SCAN, the Al vacancy binds this guest by 4.57 eV. In r²SCAN, the Nb vacancy binds this guest by 4.74 eV. With vacancies in equilibrium, r²SCAN has at most about 10^-15 of the guests as interstitials at 400 °C. So a measured diffusivity would be that much lower, unless the guest moves faster with vacancies, which wasn't calculated. Such traps lower the effective diffusivity, but not the steady permeation by interstitials.", "values": {"migration barrier within the (0 0 1) plane, eV": {"static": {"r²SCAN": 0.69, "r²SCAN+rVV10": 0.68, "PBEsol": 0.7, "RPBE": 0.69}, "with zero-point energies": {"r²SCAN": 0.67, "r²SCAN+rVV10": 0.67, "PBEsol": 0.69, "RPBE": 0.68}}, "migration barrier in all three dimensions, eV": {"static": {"r²SCAN": 1.12, "r²SCAN+rVV10": 1.13, "PBEsol": 0.89, "RPBE": 0.92}, "with zero-point energies": {"r²SCAN": 1.11, "r²SCAN+rVV10": 1.12, "PBEsol": 0.88, "RPBE": 0.92}}, "agreement": "r²SCAN, r²SCAN+rVV10, PBEsol and RPBE put the lowest static barrier from 0.68 to 0.70 eV, a spread of 3% of r²SCAN's value.", "diffusivity in the fastest direction": {"direction, in r²SCAN at 400 °C": "within the (0 0 1) plane", "log₁₀ D, with D in m²/s": {"100 °C": {"r²SCAN": -16.2, "r²SCAN+rVV10": -16.1, "PBEsol": -16.3, "RPBE": -16.1}, "400 °C": {"r²SCAN": -12.0, "r²SCAN+rVV10": -12.0, "PBEsol": -12.1, "RPBE": -12.0}, "800 °C": {"r²SCAN": -10.1, "r²SCAN+rVV10": -10.1, "PBEsol": -10.2, "RPBE": -10.1}}, "activation energy at 400 °C, eV": {"r²SCAN": 0.69, "r²SCAN+rVV10": 0.69, "PBEsol": 0.7, "RPBE": 0.69}, "log₁₀ D₀ at 400 °C, with D₀ in m²/s": {"r²SCAN": -6.9, "r²SCAN+rVV10": -6.9, "PBEsol": -6.9, "RPBE": -6.8}}, "diffusivity in the slowest direction": {"direction, in r²SCAN at 400 °C": "along [0 0 1]", "log₁₀ D, with D in m²/s": {"100 °C": {"r²SCAN": -21.8, "r²SCAN+rVV10": -21.9, "PBEsol": -18.8, "RPBE": -19.1}, "400 °C": {"r²SCAN": -15.1, "r²SCAN+rVV10": -15.2, "PBEsol": -13.5, "RPBE": -13.6}, "800 °C": {"r²SCAN": -12.0, "r²SCAN+rVV10": -12.0, "PBEsol": -11.1, "RPBE": -11.1}}, "activation energy at 400 °C, eV": {"r²SCAN": 1.11, "r²SCAN+rVV10": 1.12, "PBEsol": 0.87, "RPBE": 0.9}, "log₁₀ D₀ at 400 °C, with D₀ in m²/s": {"r²SCAN": -6.8, "r²SCAN+rVV10": -6.8, "PBEsol": -7.0, "RPBE": -6.9}}, "log₁₀ of the permeability in the fastest direction, in atoms m⁻¹ s⁻¹": {"under Cl₂": {"100 °C": {"r²SCAN": -62.1, "r²SCAN+rVV10": -60.0, "PBEsol": -55.8, "RPBE": -61.6}, "400 °C": {"r²SCAN": -26.5, "r²SCAN+rVV10": -25.3, "PBEsol": -23.0, "RPBE": -26.2}, "800 °C": {"r²SCAN": -9.9, "r²SCAN+rVV10": -9.2, "PBEsol": -7.7, "RPBE": -9.7}}, "under HCl and H₂": {"100 °C": {"r²SCAN": -75.4, "r²SCAN+rVV10": -73.2, "PBEsol": -68.6, "RPBE": -74.1}, "400 °C": {"r²SCAN": -34.0, "r²SCAN+rVV10": -32.8, "PBEsol": -30.3, "RPBE": -33.3}, "800 °C": {"r²SCAN": -14.8, "r²SCAN+rVV10": -14.0, "PBEsol": -12.4, "RPBE": -14.3}}}}, "the lowest form, in r²SCAN": {"form": "The guest lies 1.62 Å from the nearest site, which is one of Al.", "guest's nearest atoms' distances, Å": {"Al": [2.17, 2.17, 2.5, 2.5, 2.57], "Nb": [2.32]}, "guest's Bader charge, e": -1.46, "guest's Bader volume, Å³": 17.9, "quanta of the guest's vibrations, meV": [31, 37, 46], "relaxation volume, Å³": 25.4, "strain energy of the fixed cell, eV": 0.16, "atoms around the guest (x y z from it, Å)": "Al 0.42 -2.10 0.33; Al -2.10 0.42 0.33; Nb 0.39 0.39 -2.26; Al 2.47 0.38 0.21; Al 0.38 2.47 0.21; Al 0.35 0.35 2.52; Al -1.58 -1.58 -2.07; Nb -1.62 -1.62 2.37; Al 2.27 -1.58 -1.98; Al -1.58 2.27 -1.98"}, "the highest saddle for travel within the (0 0 1) plane, in r²SCAN": {"on a hop in which": "the guest moves 1.76 Å", "form": "The guest lies 1.45 Å from the nearest site, which is one of Al.", "guest's nearest atoms' distances, Å": {"Al": [2.09, 2.09, 2.34], "Nb": [2.44]}, "guest's Bader charge, e": -1.4, "guest's Bader volume, Å³": 17.4, "quanta of the guest's vibrations across the path, meV": [31, 55], "relaxation volume, Å³": 25.5, "strain energy of the fixed cell, eV": 0.16, "atoms around the guest (x y z from it, Å)": "Al 1.60 -1.21 0.58; Al -1.21 1.60 0.58; Al -0.81 -0.81 -2.04; Nb 1.19 1.19 -1.76; Nb -0.79 -0.79 2.64; Al -0.79 -2.74 0.46; Al -2.74 -0.79 0.46; Al 1.16 1.16 2.72; Al 3.08 1.16 0.46; Al 1.16 3.08 0.46; Nb 1.20 -2.74 -1.71; Nb -2.74 1.20 -1.71"}, "the highest saddle for travel in all three dimensions, in r²SCAN": {"on a hop in which": "the guest moves 1.58 Å", "form": "The guest lies 1.07 Å from the nearest site, which is one of Al. Site with no atom of its own within 0.7 Å: Al (1.1 Å from the guest). An atom of Al (2.1 Å from the guest) lies off the sites, or shares one.", "guest's nearest atoms' distances, Å": {"Al": [2.07, 2.47, 2.47], "Nb": [2.34, 2.34]}, "guest's Bader charge, e": -1.37, "guest's Bader volume, Å³": 17.2, "quanta of the guest's vibrations across the path, meV": [49, 54], "relaxation volume, Å³": 29.7, "strain energy of the fixed cell, eV": 0.22, "atoms around the guest (x y z from it, Å)": "Al 0.00 -2.07 0.00; Nb 2.14 0.94 0.00; Nb -2.14 0.94 0.00; Al 0.00 0.93 -2.29; Al 0.00 0.93 2.29; Al 0.00 2.80 0.00; Al 1.98 -1.11 -2.13; Al -1.98 -1.11 -2.13; Al -1.98 -1.11 2.13; Al 1.98 -1.11 2.13"}, "path": {"about": "These hops can be repeated without end, with any steps between forms that differ by under 0.35 Å, which are taken to have no barrier and aren't listed. Energies here are r²SCAN's with the quicker settings, which can be 0.1 eV or more off, over form A, which is the lowest. A form with no energy wasn't fully relaxed in DFT, and its shape may be a learned potential's.", "forms": {"A": {"energy, eV": 0.0, "form": "The guest lies 1.62 Å from the nearest site, which is one of Al.", "guest's nearest atoms' distances, Å": {"Al": [2.17, 2.17, 2.5, 2.5, 2.57], "Nb": [2.32]}}, "B": {"energy, eV": 0.0, "form": "The guest lies 1.43 Å from the nearest site, which is one of Al. Site with no atom of its own within 0.7 Å: Al (1.4 Å from the guest). An atom of Al (2.1 Å from the guest) lies off the sites, or shares one.", "guest's nearest atoms' distances, Å": {"Al": [2.15, 2.29, 2.29, 2.58, 2.61], "Nb": [2.33]}}}, "hops": [{"from": "B", "to": "A", "top, eV": null, "note": "No saddle was shown to join these forms. The path is a learned potential's or a straight one, which DFT checked only by single points."}, {"from": "A", "to": "A", "in which": "the guest moves 1.76 Å", "top, eV": 0.65}, {"from": "A", "to": "B", "top, eV": null, "note": "No saddle was shown to join these forms. The path is a learned potential's or a straight one, which DFT checked only by single points."}]}, "run_times": ["a perfect crystal, relaxed in r²SCAN in VASP, 4 runs (1 to 4 atoms): 50 to 892 s each on 32 vCPUs (AMD EPYC).", "a perfect crystal, relaxed in PBEsol in VASP, 3 runs (1 to 4 atoms): 27 to 309 s each on 32 vCPUs (AMD EPYC).", "a perfect crystal, relaxed in RPBE in VASP, 3 runs (1 to 4 atoms): 27 to 471 s each on 32 vCPUs (AMD EPYC, Intel Xeon).", "a perfect crystal, relaxed in r²SCAN+rVV10 in VASP, 3 runs (1 to 4 atoms): 52 to 593 s each on 32 vCPUs (AMD EPYC).", "a reference gas, relaxed in r²SCAN in VASP, with its vibrations, 3 runs (2 atoms): 197 to 272 s each on 16 vCPUs (AMD EPYC).", "a reference gas, relaxed in PBEsol in VASP, with its vibrations, 3 runs (2 atoms): 118 to 195 s each on 16 vCPUs (AMD EPYC).", "a reference gas, relaxed in RPBE in VASP, with its vibrations, 3 runs (2 atoms): 90 to 118 s each on 16 vCPUs (AMD EPYC).", "a reference gas, relaxed in r²SCAN+rVV10 in VASP, with its vibrations, 3 runs (2 atoms): 550 to 918 s each on 16 vCPUs (AMD EPYC).", "single points in r²SCAN and r²SCAN+rVV10 in VASP, with Bader charges by critic2, and r²SCAN's levels on the fine mesh, 7 runs (108 to 109 atoms): 2,622 to 4,976 s each on 32 vCPUs (AMD EPYC, Intel Xeon).", "a PBEsol single point in VASP, on the coarse mesh, 7 runs (108 to 109 atoms): 289 to 692 s each on 16 vCPUs (AMD EPYC, Intel Xeon).", "a RPBE single point in VASP, on the coarse mesh, 7 runs (108 to 109 atoms): 412 to 544 s each on 16 vCPUs (AMD EPYC, Intel Xeon).", "a search for forms and paths with the learned potential PET-OMat-S 1.0, which only proposes structures (109 atoms): 775 s on 8 vCPUs (AMD EPYC).", "a search for forms and paths with the learned potential PET-MAD-S 1.6, which only proposes structures (109 atoms): 1,444 s on 8 vCPUs (AMD EPYC).", "the choice of the next runs, with any further paths from the learned potential PET-OMat-S 1.0, 8 runs: 1 to 4 s each on 4 vCPUs (AMD EPYC, Intel Xeon).", "a r²SCAN single point in VASP, to screen a proposed structure, 19 runs (109 atoms): 436 to 1,626 s each on 16 vCPUs (AMD EPYC, Intel Xeon).", "a r²SCAN relaxation in VASP, with the guest's force constants, 4 runs (109 atoms): 1,702 to 7,113 s each on 32 vCPUs (AMD EPYC).", "a r²SCAN search for a saddle in VASP, with the guest's force constants and a descent to its ends, 6 runs (109 atoms): 1,449 to 5,080 s each on 32 vCPUs (AMD EPYC, Intel Xeon).", "a r²SCAN search for a saddle in VASP, from an elastic band, with the guest's force constants and a descent to its ends, 2 runs (109 atoms): 10,551 to 16,785 s each on 32 vCPUs (AMD EPYC, Intel Xeon).", "PBEsol single points in VASP, with and without spin, 2 runs (109 atoms): 1,303 to 1,914 s each on 16 vCPUs (AMD EPYC, Intel Xeon)."]}